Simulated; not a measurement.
{"formula": "W3MoMn8", "space_group": "P3m1", "property": "magnetic ground state among collinear orders", "method": {"name": "r²SCAN", "program": "dft", "known_error": "On metals of V to Ni other than oxides and halides in our tests, it told rightly whether a magnet has a net moment or is an antiferromagnet in 82 of 96, made strong magnets' net moments 14% too large on average, and gave moments to 13 of 22 that have no magnetic order. Its competing phases and elements may have used any of our builds. Put on one zero, their energies agreed within 0.13 meV per atom in nine of ten, but about one magnetic run in fifty ended in another state."}, "notes": ["The moments are spins alone, and a site's is that within a sphere whose radius is about 0.4 of its atom's shortest bond.", "A label such as W2 counts that element's sites, in the structure's order.", "The values with spin–orbit coupling rest on a further run, with no atom moved and the spins started along c. All the others leave it out.", "The polarisation is averaged over about 0.1 eV.", "Moments that are too large can reverse the polarisation's sign, as they do in iron.", "In our tests r²SCAN made most magnetic metals' net moments too large, a few by over half. A weak moment can be several times too large, and even a large one may not be real."], "caution": "Some of these results are doubtful; see the notes after them.", "structure": {"cell": {"a": 4.803, "c": 7.804}, "sites": [["W", "1a", 0, 0, 0], ["W", "1a", 0, 0, 0.3696], ["W", "1b", "1/3", "2/3", 0.4983], ["Mo", "1b", "1/3", "2/3", 0.8694], ["Mn", "1c", "2/3", "1/3", 0.435], ["Mn", "1c", "2/3", "1/3", 0.9346], ["Mn", "3d", 0.4953, 0.5047, 0.185], ["Mn", "3d", 0.8383, 0.1617, 0.6838]], "relaxed_in": "r²SCAN", "starting_structure": "a guess, made by putting other elements into another crystal's structure, and relaxing or resizing it with learned potentials"}, "values": {"magnetic_order": "ferrimagnetic", "kind_of_order_is_decided_in_this_method": false, "net_moment_μB_per_formula_unit": 0.57, "magnetisation_T": 0.043, "site_moments_μB": {"W2": 0.04, "Mn1": -2.14, "Mn2": -2.4, "Mn3": [2.3, -2.22], "Mn4": [2.32, -2.2]}, "spin_polarisation_at_fermi_level_percent": 7, "with_spin_orbit": {"sizes_of_spin_moments_μB": {"Mn": {"from": 2.15, "to": 2.4}}, "net_spin_moment_μB_per_formula_unit": 0.42}, "without_it_on_the_same_k_points": {"sizes_of_spin_moments_μB": {"Mn": {"from": 2.15, "to": 2.41}}, "net_spin_moment_μB_per_formula_unit": 0.51}, "list_of_orders": [{"order": "the ground state's order (spins opposed in 2/3 of the Mn4–Mn4 pairs at 2.33 Å, 2/3 of the Mn1–Mn4 pairs at 2.40 Å, 2/3 of the Mn1–Mn3 pairs at 2.40 Å, 2/3 of the Mn2–Mn3 pairs at 2.41 Å and 2/3 of the Mn3–Mn4 pairs at 4.11 Å)", "energy_meV_per_magnetic_atom": -24}, {"order": "spins opposed in none of the Mn4–Mn4 pairs at 2.33 Å, all of the Mn1–Mn4 pairs at 2.40 Å, all of the Mn1–Mn3 pairs at 2.40 Å, all of the Mn2–Mn3 pairs at 2.41 Å and none of the Mn3–Mn4 pairs at 4.11 Å", "energy_meV_per_magnetic_atom": 0}, {"order": "spins opposed in 2/3 of the Mn4–Mn4 pairs at 2.33 Å, 2/3 of the Mn1–Mn4 pairs at 2.40 Å, 2/3 of the Mn1–Mn3 pairs at 2.40 Å, 2/3 of the Mn2–Mn3 pairs at 2.41 Å and 1/3 of the Mn3–Mn4 pairs at 4.11 Å", "energy_meV_per_magnetic_atom": 7.2}]}, "ground_state": {"method": "r²SCAN", "program": "dft", "energy_above_hull_meV_per_atom": 121}, "notes_on_the_results": {"notes": ["By their coarse meshes of k-points, the list's energies can be several meV off.", "The magnetic order is undecided, since the lowest states are too close to rank with confidence. One of them has a net moment of 2.5 μB per formula unit, and the values are for another. Spins are opposed in 2/3 of the Mn4–Mn4 pairs at 2.33 Å and in 2/3 of the Mn3–Mn3 pairs at 2.33 Å.", "This is the lowest state found from 55 collinear starts. The list's distances and energies, per Mn, are from rougher runs with fewer k-points, on the structure relaxed from parallel spins. With the two compared states relaxed and with the full k-points, this state lies 36 meV per Mn below the state that parallel spins led to. Some spins of a parallel start turned over by themselves, so there is no relaxed parallel state to compare with. The list leaves out further states, from +18.0 up.", "In its magnetic order, a distortion strains the crystal by up to 0.8% and shifts atoms by up to 0.07 Å, which is averaged out in the structure that is given."]}}